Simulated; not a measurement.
{"formula": "Zr3Nb2Sn3", "space_group": "P6_3/mcm", "property": "plasma frequency and Fermi velocity", "method": {"name": "r²SCAN", "program": "The DFT code and BoltzTraP2 26.3.1", "known_error": "In our tests on 28 metals, its plasma frequencies missed the measured ones by 13% in the median and were mostly too high, most of all in the magnets Fe and FeSn, at 1.7 and 2.6 times the measured."}, "caution": "Some of these results are doubtful; see the notes after them.", "values": {"plasma_frequency_eV": null, "rms_fermi_velocity_1e5_m_per_s": null, "resistivity_times_mean_free_path_1e-16_ohm_m2": null}, "structure": {"cell": {"a": 8.375, "c": 5.623}, "sites": [["Zr", "6g", 0.2476, 0, 0.25], ["Nb", "4d", "1/3", "2/3", 0], ["Sn", "6g", 0.6043, 0, 0.25]], "relaxed_in": "r²SCAN", "starting_structure": "a guess, made by putting other elements into another crystal's structure, and relaxing or resizing it with learned potentials"}, "ground_state": {"method": "r²SCAN", "program": "dft", "energy_above_hull_meV_per_atom": 4, "magnetic_order": "none"}, "notes_on_the_results": {"notes": ["The sums over the Fermi surface are at 300 K, without spin–orbit coupling. The plasma frequency is Drude's, unscreened. All electrons are taken to have one mean free path λ, which isn't calculated. Correlations that make electrons heavier are left out. The figures below failed a check, so they are only a guide, and aren't given as values.", "The plasma frequency is 1.86 eV in the ab plane and 2.76 along c, with a root mean square of 2.20. The root-mean-square velocity is 2.50 × 10⁵ m/s. On their own k-mesh, these sums have 0.63 states per eV and atom at the Fermi level.", "The resistivity times λ is 33.3 × 10⁻¹⁶ Ω m² in the ab plane and 21.0 along c, with a harmonic mean of 27.9.", "These figures aren't quite converged: between the two densest k-meshes that were used, the lowest, the middle and the highest plasma frequency differ by 0.00, 0.00 and 0.20 eV, and their root mean square by 4%.", "These figures fail our check of the slopes at some points, where the interpolated ones are about 8% too shallow."]}, "run_times": {"this_property": ["r²SCAN single point with band energies, 31 runs (16 atoms, 175 k-points): from 11 s (bands at 35 k-points) to 2.1 min (bands at 1,173 k-points) on 16 vCPUs (AMD EPYC), summing to 31 min.", "BoltzTraP2, band interpolation and Boltzmann transport, 6 runs (16 atoms, 8 bands): from 3 s (35 irreducible k-points) to 58 s (2,400 irreducible k-points) on 4 vCPUs (AMD EPYC), summing to 81 s.", "BoltzTraP2, band interpolation and Boltzmann transport, 2 runs (16 atoms, 8 bands): 4.8 min (6,528 irreducible k-points) and 19 min (12,900 irreducible k-points) on 32 vCPUs.", "Together these used 21 vCPU-hours."]}}